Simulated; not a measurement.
{"formula": "Fr2TlScBr6", "space_group": "Fm-3m", "property": "orbital make-up of the electronic states", "method": {"name": "r²SCAN+rVV10, with Löwdin's projections of the states", "program": "our DFT code", "known_error": "In our tests on 61 crystals, our DFT code and VASP agreed within 0.05 eV on a centre and 1 point on a share nine times in ten, but another choice of orbitals often changes a share by 10 to 60% of itself, and typically moves a centre by 0.1 eV, or by 0.3 for an early metal's d and 0.7 for a metal's p."}, "notes": ["Our DFT code projects the states on free atoms' orbitals, made orthogonal by Löwdin's method, and our own script averages over energy, so counts and shares are approximate.", "A shell's centre is the mean energy of the middle 80% of its filled states, over all its element's atoms, and its marks are the means around their 10% and 90% points. Its count includes its share of the bonds, so a formally empty shell has one too.", "Energies are from the valence-band top, and states are counted down to −17 eV. A shell may have gaps between its marks, so its centre is a mean and needn't be a level. Weight in a distant band can pull a mark far out, and the centre too.", "The shares of the highest filled and the lowest empty state are means over any states that are degenerate with them. Those within 0.3 eV can differ, since a flatter band nearby can outweigh that state.", "The rest of the states lies in shells that aren't named, such as most elements' outer s, or in no orbital, as between the atoms. Most metals' empty p shells aren't projected on, so their neighbours' counts and shares take in part of that weight.", "The d shell of Sc is wide enough to take in part of the neighbours' states, so its weight in the filled states can be too high.", "These states are calculated without spin–orbit coupling, which would split Br 4p and Tl 6p.", "The remaining notes are on the crystal's structure and ground state.", "Nearly all the compounds of Fr from which the hull is built are copies of like elements' compounds, so a missing competing phase is likelier than usual.", "The gap of a halide in r²SCAN+rVV10 is typically 25 to 35% too narrow, by our tests."], "structure": {"cell": {"a": 11.506}, "sites": [["Fr", "8c", 0.25, 0.25, 0.25], ["Tl", "4a", 0, 0, 0], ["Sc", "4b", 0.5, 0.5, 0.5], ["Br", "24e", 0.2709, 0, 0]], "relaxed_in": "r²SCAN+rVV10", "starting_structure": "a guess, made by putting other elements into another crystal's structure, with its cell estimated from like compounds, by learned potentials and a fit to DFT's volumes"}, "values": {"filled_shells": {"Tl 6s": {"electrons_per_atom": 1.9, "centre_eV": -3.2, "lower_mark_eV": -5.0, "upper_mark_eV": -0.2}, "Tl 6p": {"electrons_per_atom": 0.9, "centre_eV": null, "lower_mark_eV": null, "upper_mark_eV": -1.5}, "Sc 3d": {"electrons_per_atom": 1.6, "centre_eV": null, "lower_mark_eV": null, "upper_mark_eV": -1.2}, "Br 4p": {"electrons_per_atom": 5.5, "centre_eV": -1.68, "lower_mark_eV": -3.0, "upper_mark_eV": -0.8}}, "shares_within_0.3_eV_of_the_valence_band_top_percent": {"Br 4p": 59, "Tl 6s": 33, "Sc 3d": 5, "the rest": 3}, "shares_within_0.3_eV_of_the_conduction_band_bottom_percent": {"Sc 3d": 85, "Br 4p": 8, "Tl 6p": 2, "the rest": 4}, "shares_of_the_highest_filled_state_percent": {"Br 4p": 62, "Tl 6s": 35, "the rest": 3}, "shares_of_the_lowest_empty_state_percent": {"Sc 3d": 80, "Tl 6p": 8, "Br 4p": 5, "the rest": 8}}, "ground_state": {"method": "r²SCAN+rVV10", "program": "our DFT code", "energy_above_hull_meV_per_atom": 22, "magnetic_order": "none"}, "notes_on_the_results": {"notes": ["Part of Tl 6p lies far down, among the s bands, which pull its lower mark down to −13.9 eV, and can pull its centre too, which comes out at −5.19 eV, so neither is given as a value.", "Part of Sc 3d lies far down, among the s bands, which pull its lower mark down to −9.3 eV, and can pull its centre too, which comes out at −2.47 eV, so neither is given as a value."]}, "run_times": {"this_property": ["Our DFT code, r²SCAN+rVV10 single point with density of states (10 atoms, 4×4×4 k-mesh, 9×9×9 k-mesh for the density of states): 17 s on 16 vCPUs (Intel Xeon)."]}}